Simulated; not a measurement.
{"series": "Local modes of P on a site of Si paired with another defect, in 4H-SiC", "what_changes": "the partner, with the pair's charge", "about": "These values are gathered from the members' own records, and the series may have further members that aren't given here. A pair of members is compared in the methods that have both. The methods disagree on it if two put it in opposite orders, each by more than any stated margin, and it's otherwise too close to tell if one is within that margin. Signs are counted likewise. A percentage is null where the mean size is within the margin. Agreement between methods doesn't show that they're right.", "quantities": [{"quantity": "the harmonic wavenumber of the highest local vibrational mode of the defect's light atoms and their neighbours, in cm⁻¹", "methods_and_checks": ["Plane-wave PAW DFT in VASP, by finite displacements, in cells of 64 to 224 sites. Each method relaxes the defect itself, on one fixed lattice. A mode counts as local only outside the host's phonon bands, so a defect with none may still vibrate faster than one whose mode lies in a gap between them. Another method's value is for the mode that is highest in r²SCAN, though it may not be that method's own highest. It's r²SCAN's value times their ratio, which may be from a smaller cell or fewer k-points. A small v is a vacancy. For modes of heavier atoms, r²SCAN passed a check against 45 measured lines in semiconductors, with none in an oxide. It found no mode for one. Its harmonic values of the rest were 2.0% off on average and 9% at worst, and its changes between defects in one host were 8% off, with the right sign in 269 of the 270 that were over 3%. HSE06 was about 2% off, and PBEsol and RPBE 3 to 4% too low."], "members": [{"member": "P_Si–v_C(+2)", "note": "In r²SCAN it lies in the gap between the host's phonon bands, from 627 to 740 cm⁻¹. It's mostly a motion of the atoms about the light ones.", "r²SCAN": 715.0, "HSE06": 721.0, "PBEsol": 707.0, "RPBE": 711.0}, {"member": "P_Si–v_Si(-1)", "note": "In r²SCAN it lies 7% above the host's phonon bands. The light atom with the largest share is P (13%), which is nearest to C at 1.70 Å and C at 1.84 Å.", "r²SCAN": 1026.0, "HSE06": 1038.0, "PBEsol": 1011.0, "RPBE": 1009.0}, {"member": "P_Si–v_Si(-2)", "note": "In r²SCAN it lies 8% above the host's phonon bands. The light atom with the largest share is P (12%), which is nearest to C at 1.69 Å and C at 1.84 Å.", "r²SCAN": 1033.0, "HSE06": 1043.0}, {"member": "P_Si–v_Si(-3)", "note": "In r²SCAN it lies 9% above the host's phonon bands. The light atom with the largest share is P (11%), which is nearest to C at 1.69 Å and C at 1.85 Å.", "r²SCAN": 1039.0, "HSE06": 1049.0, "PBEsol": 1021.0, "RPBE": 1018.0}, {"member": "P_Si–v_Si(0)", "note": "In r²SCAN no such mode was found. Its spin is undecided."}, {"member": "Be_Si–P_Si(-1)", "note": "In r²SCAN no such mode was found."}, {"member": "C_Si–P_Si(-1)", "note": "In r²SCAN it lies 6% above the host's phonon bands, but so near them that the longest longitudinal optical waves, which the cell lacks, may reach it. The light atom with the largest share is P (12%), which is nearest to C at 1.70 Å and C at 1.83 Å.", "r²SCAN": 1012.0, "HSE06": 1020.0, "PBEsol": 992.0, "RPBE": 994.0}, {"member": "N_C–P_Si(0)", "note": "In r²SCAN it lies in the gap between the host's phonon bands, from 627 to 740 cm⁻¹. It's mostly a motion of the atoms about the light ones.", "r²SCAN": 696.0, "HSE06": 705.0, "PBEsol": 692.0, "RPBE": 692.0}, {"member": "O_C–P_Si(+2)", "note": "In r²SCAN it lies in the gap between the host's phonon bands, from 627 to 740 cm⁻¹. It's mostly a motion of the atoms about the light ones.", "r²SCAN": 720.0, "HSE06": 725.0, "PBEsol": 710.0, "RPBE": 715.0}, {"member": "P_Si–O_i(-1)", "note": "In r²SCAN it lies in the gap between the host's phonon bands, from 627 to 740 cm⁻¹. It's mostly a motion of the atoms about the light ones.", "r²SCAN": 700.0, "HSE06": 711.0, "PBEsol": 697.0, "RPBE": 702.0}, {"member": "F_C–P_Si(0)", "note": "In r²SCAN it lies in the gap between the host's phonon bands, from 627 to 740 cm⁻¹. It's mostly a motion of the atoms about the light ones.", "r²SCAN": 710.0, "HSE06": 724.0}, {"member": "P_Si–F_i(0)", "note": "In r²SCAN it lies in the gap between the host's phonon bands, from 627 to 740 cm⁻¹. It's mostly a motion of the atoms about the light ones.", "r²SCAN": 699.0, "HSE06": 713.0, "PBEsol": 696.0, "RPBE": 695.0}, {"member": "Mg_Si–P_Si(+1)", "note": "In r²SCAN no such mode was found."}, {"member": "Mg_Si–P_Si(-1)", "note": "In r²SCAN it lies 2% above the host's phonon bands, but so near them that the longest longitudinal optical waves, which the cell lacks, may reach it. It's mostly a motion of the atoms about the light ones.", "r²SCAN": 971.0, "HSE06": 979.0, "PBEsol": 957.0, "RPBE": 959.0}, {"member": "Mg_Si–P_Si(0)", "note": "In r²SCAN no such mode was found."}, {"member": "Al_Si–P_Si(0)", "note": "In r²SCAN no such mode was found."}, {"member": "P_Si–S_C(+1)", "note": "In r²SCAN it lies in the gap between the host's phonon bands, from 627 to 740 cm⁻¹. It's mostly a motion of the atoms about the light ones.", "r²SCAN": 691.0, "HSE06": 696.0, "PBEsol": 683.0, "RPBE": 684.0}, {"member": "Cl_C–P_Si(+1)", "note": "In r²SCAN it lies in the gap between the host's phonon bands, from 627 to 740 cm⁻¹. It's mostly a motion of the atoms about the light ones.", "r²SCAN": 677.0, "HSE06": 684.0}, {"member": "Cl_C–P_Si(+2)", "note": "In r²SCAN it lies in the gap between the host's phonon bands, from 627 to 740 cm⁻¹. It's mostly a motion of the atoms about the light ones.", "r²SCAN": 702.0, "HSE06": 711.0, "PBEsol": 692.0, "RPBE": 697.0}, {"member": "Cl_C–P_Si(0)", "note": "In r²SCAN it lies in the gap between the host's phonon bands, from 627 to 740 cm⁻¹. It's mostly a motion of the atoms about the light ones.", "r²SCAN": 673.0, "HSE06": 682.0, "PBEsol": 666.0, "RPBE": 668.0}, {"member": "P_Si–Sc_Si(+1)", "note": "In r²SCAN it lies in the gap between the host's phonon bands, from 627 to 740 cm⁻¹. It's mostly a motion of the atoms about the light ones.", "r²SCAN": 674.0, "HSE06": 679.0, "PBEsol": 656.0, "RPBE": 662.0}, {"member": "P_Si–Sc_Si(0)", "note": "In r²SCAN it lies in the gap between the host's phonon bands, from 627 to 740 cm⁻¹. It's mostly a motion of the atoms about the light ones.", "r²SCAN": 689.0, "HSE06": 692.0, "PBEsol": 675.0, "RPBE": 679.0}, {"member": "P_Si–Ti_Si(+1)", "note": "In r²SCAN no such mode was found."}, {"member": "P_Si–Ti_Si(0)", "note": "In r²SCAN it lies in the gap between the host's phonon bands, from 627 to 740 cm⁻¹. It's mostly a motion of the atoms about the light ones.", "r²SCAN": 672.0, "HSE06": 673.0, "PBEsol": 664.0, "RPBE": 667.0}, {"member": "P_Si–V_Si(+1)", "note": "In r²SCAN it lies in the gap between the host's phonon bands, from 627 to 740 cm⁻¹. It's mostly a motion of the atoms about the light ones.", "r²SCAN": 683.0, "HSE06": 688.0, "PBEsol": 676.0, "RPBE": 677.0}, {"member": "P_Si–V_Si(0)", "note": "In r²SCAN it lies in the gap between the host's phonon bands, from 627 to 740 cm⁻¹. It's mostly a motion of the atoms about the light ones.", "r²SCAN": 674.0, "HSE06": 681.0, "PBEsol": 656.0, "RPBE": 661.0}, {"member": "Ga_Si–P_Si(0)", "note": "In r²SCAN no such mode was found."}, {"member": "Ge_Si–P_Si(+1)", "note": "In r²SCAN no such mode was found."}, {"member": "As_Si–P_Si(0)", "note": "In r²SCAN it lies 11% above the host's phonon bands. The light atom with the largest share is P (14%), which is nearest to C at 1.68 Å and C at 1.81 Å. Its form may be metastable in r²SCAN.", "r²SCAN": 1065.0, "HSE06": 1098.0}], "agreement": {"margin": 10.0, "all methods": {"on_each_member's_sign": {"agree": 21, "disagree": 0}, "on_each_pair's_order": {"agree": 167, "disagree": 0, "too_close_to_tell": 43}}, "HSE06 against r²SCAN": {"on_each_member's_sign": {"agree": 21, "disagree": 0}, "on_each_pair's_order": {"agree": 170, "disagree": 0, "too_close_to_tell": 40}, "mean_difference": 9.1, "mean_absolute_difference_as_percent_of_the_mean_size": 1.2, "mean_absolute_difference_in_changes_between_members_as_percent_of_their_mean_size": 3.9}, "PBEsol against r²SCAN": {"on_each_member's_sign": {"agree": 17, "disagree": 0}, "on_each_pair's_order": {"agree": 108, "disagree": 0, "too_close_to_tell": 28}, "mean_difference": -10.9, "mean_absolute_difference_as_percent_of_the_mean_size": 1.4, "mean_absolute_difference_in_changes_between_members_as_percent_of_their_mean_size": 4.8}, "RPBE against r²SCAN": {"on_each_member's_sign": {"agree": 17, "disagree": 0}, "on_each_pair's_order": {"agree": 109, "disagree": 0, "too_close_to_tell": 27}, "mean_difference": -8.59, "mean_absolute_difference_as_percent_of_the_mean_size": 1.2, "mean_absolute_difference_in_changes_between_members_as_percent_of_their_mean_size": 5.1}}}]}